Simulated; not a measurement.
{"material": "amorphous Al₄₆Si₄₄Ti₁₀ oxide", "family": "silicate, aluminate and oxynitride glasses", "design": {"Al": 46, "Mg": 0, "Sr": 0, "La": 0, "Y": 0, "Sc": 0, "Ta": 0, "Ti": 10, "nitrogen": 0}, "nominal_atomic_percent": {"Al": 16.61, "Si": 15.88, "Ti": 3.61, "O": 63.9}, "method": "One small cell of this glass, which a learned potential quenched from the melt. r²SCAN in the DFT code relaxed the atoms without spin, in a cell whose volume the potential had set, and HSE06 was run on the result. A gap lies between a cell's highest filled and lowest empty levels at Γ, so tail and defect states count. The formation energy is from the elements' crystals and O₂ and N₂ molecules, with no correction. The quench is many orders of magnitude faster than any real melt's, and the glass has no hydrogen or pores, so a deposited film may be denser or lighter. This composition may crystallise or unmix when it is really melted.", "check_against_measurements": "None of these values has been checked against measurements.", "atoms_in_the_cell": {"Al": 14, "O": 53, "Si": 13, "Ti": 3}, "shows_crystalline_order": false, "formation_energy_ev_per_atom": -3.012, "r2scan_gap_ev": 3.477, "hse06_gap_ev": 4.878, "relaxation": {"converged": true, "steps": 6, "energy_change_ev": -0.098, "largest_force_left_ev_per_angstrom": 0.041}, "structure_from_the_learned_potential": {"cubic_cell_side_angstrom": 10.433, "positions_angstrom": {"Al": [[3.654, 2.924, 3.533], [7.84, 6.32, 8.798], [3.923, 7.694, 1.364], [6.226, 3.937, 6.124], [0.075, 9.196, 4.504], [4.207, 0.328, 1.898], [5.836, 8.123, 9.647], [2.128, 8.796, 3.057], [2.703, 7.429, 5.851], [7.265, 4.033, 0.288], [3.047, 7.011, 8.697], [4.343, 5.851, 4.198], [1.779, 3.383, 1.092], [4.82, 4.57, 1.799]], "O": [[9.052, 0.852, 2.26], [5.529, 3.395, 0.474], [1.145, 6.946, 9.782], [0.103, 8.968, 8.527], [8.98, 5.353, 3.725], [5.195, 3.812, 7.573], [6.282, 7.047, 8.184], [3.71, 9.175, 2.421], [0.214, 4.405, 5.536], [1.984, 7.569, 1.735], [9.158, 9.873, 5.267], [3.962, 7.891, 9.948], [2.196, 2.92, 9.843], [7.957, 4.135, 5.889], [9.424, 0.787, 8.921], [6.942, 8.413, 5.884], [6.874, 1.969, 9.389], [5.632, 5.587, 5.599], [4.458, 1.31, 3.401], [2.325, 3.874, 7.067], [3.353, 3.412, 1.86], [2.629, 5.673, 5.119], [6.62, 0.052, 4.391], [7.734, 4.703, 9.255], [1.319, 5.008, 1.128], [4.168, 6.199, 2.333], [5.699, 7.996, 1.107], [9.901, 6.726, 1.498], [9.377, 6.689, 8.075], [3.457, 5.374, 9.133], [6.862, 2.208, 2.968], [5.537, 0.706, 0.886], [1.804, 8.632, 4.834], [4.226, 1.739, 9.188], [7.599, 7.287, 10.296], [8.445, 3.284, 1.297], [2.329, 3.109, 4.569], [10.08, 7.681, 3.887], [4.86, 4.219, 3.594], [6.562, 9.633, 9.188], [9.224, 2.838, 3.923], [6.474, 5.389, 1.331], [3.912, 7.639, 7.24], [0.827, 10.065, 3.035], [1.601, 7.117, 7.39], [0.27, 10.15, 0.509], [7.726, 7.359, 2.643], [0.839, 2.084, 1.745], [2.898, 0.706, 0.813], [7.384, 0.454, 6.826], [5.714, 2.436, 5.364], [1.722, 0.516, 8.876], [4.284, 7.525, 4.843]], "Si": [[2.717, 1.369, 9.811], [1.827, 4.256, 5.568], [0.26, 10.34, 9.327], [5.528, 1.875, 10.247], [0.958, 6.524, 0.955], [9.171, 4.187, 4.848], [7.583, 9.879, 5.569], [5.997, 1.5, 4.117], [6.932, 6.97, 1.314], [9.197, 6.747, 2.986], [0.174, 0.64, 1.856], [0.321, 7.394, 8.386], [8.438, 2.342, 2.586]], "Ti": [[5.589, 7.292, 6.356], [3.611, 3.794, 8.36], [7.625, 0.496, 8.596]]}}, "structure_relaxed_by_dft": {"cubic_cell_side_angstrom": 10.433, "positions_angstrom": {"Al": [[3.636, 2.943, 3.524], [7.838, 6.292, 8.784], [3.93, 7.694, 1.352], [6.242, 3.944, 6.146], [0.059, 9.196, 4.512], [4.221, 0.333, 1.905], [5.864, 8.107, 9.628], [2.117, 8.796, 3.058], [2.719, 7.418, 5.847], [7.283, 4.04, 0.292], [3.064, 6.996, 8.683], [4.346, 5.858, 4.18], [1.77, 3.381, 1.085], [4.833, 4.559, 1.79]], "O": [[9.046, 0.859, 2.268], [5.554, 3.384, 0.489], [1.133, 6.932, 9.803], [0.107, 8.948, 8.535], [8.955, 5.349, 3.717], [5.168, 3.862, 7.569], [6.275, 7.027, 8.16], [3.711, 9.173, 2.432], [0.214, 4.449, 5.527], [1.98, 7.571, 1.742], [9.15, 9.885, 5.263], [3.959, 7.9, 9.936], [2.162, 2.909, 9.845], [7.972, 4.142, 5.899], [9.408, 0.756, 8.937], [6.953, 8.4, 5.848], [6.857, 1.975, 9.355], [5.657, 5.599, 5.577], [4.466, 1.335, 3.404], [2.341, 3.908, 7.047], [3.355, 3.404, 1.845], [2.636, 5.684, 5.107], [6.62, 0.059, 4.388], [7.709, 4.68, 9.235], [1.329, 5.014, 1.167], [4.162, 6.192, 2.31], [5.701, 7.998, 1.095], [9.882, 6.71, 1.504], [9.381, 6.668, 8.078], [3.466, 5.366, 9.151], [6.882, 2.228, 2.993], [5.549, 0.715, 0.894], [1.795, 8.628, 4.837], [4.21, 1.741, 9.21], [7.583, 7.27, 10.275], [8.46, 3.297, 1.307], [2.3, 3.117, 4.548], [10.077, 7.677, 3.889], [4.847, 4.226, 3.589], [6.606, 9.615, 9.173], [9.247, 2.844, 3.93], [6.491, 5.396, 1.343], [3.918, 7.618, 7.223], [0.821, 10.067, 3.044], [1.607, 7.109, 7.415], [0.267, 10.138, 0.523], [7.726, 7.37, 2.639], [0.826, 2.086, 1.755], [2.902, 0.705, 0.835], [7.375, 0.45, 6.823], [5.723, 2.443, 5.388], [1.721, 0.499, 8.905], [4.284, 7.527, 4.834]], "Si": [[2.704, 1.374, 9.838], [1.821, 4.271, 5.553], [0.259, 10.327, 9.339], [5.526, 1.875, 10.242], [0.952, 6.518, 0.97], [9.178, 4.193, 4.844], [7.569, 9.881, 5.566], [6.002, 1.522, 4.134], [6.94, 6.977, 1.306], [9.187, 6.747, 2.99], [0.162, 0.64, 1.854], [0.32, 7.364, 8.405], [8.452, 2.354, 2.596]], "Ti": [[5.599, 7.283, 6.337], [3.594, 3.801, 8.349], [7.62, 0.502, 8.589]]}}, "run_times": ["a learned potential's quench at 7 K/ps in LAMMPS, 4 melts to a run, 4 runs (399 atoms): 3,290 to 4,289 s each on 4 vCPUs (AMD EPYC).", "a learned potential's quench of 6 small cells in LAMMPS (83 atoms): 273 s on 4 vCPUs (AMD EPYC).", "r²SCAN relaxation, 6 runs (78 to 83 atoms): 34 to 108 s each on 16 vCPUs (Intel Xeon).", "r²SCAN single point, 6 runs (78 to 83 atoms): 7 to 18 s each on 16 vCPUs (Intel Xeon).", "HSE06 single point, 6 runs (78 to 83 atoms): 26 to 40 s each on 16 vCPUs (Intel Xeon)."]}